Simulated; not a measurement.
{"formula": "ZnAu2O4", "space_group": "I4_1/amd", "property": "effective masses", "method": {"name": "r²SCAN without spin–orbit coupling or phonons, as the bare bands' conductivity masses, averaged over each edge's carriers at 300 K", "program": "The DFT code and BoltzTraP2 26.3.1", "known_error": "We have no test on the edges of a gap that may lie between d levels, whose masses depend strongly on the functional."}, "notes": ["A carrier's mass is the harmonic mean over directions.", "The distance to the next band is the least at one k-point, among the states within 0.1 eV of the edge.", "Spin–orbit coupling on its heavy atoms can change the masses markedly.", "Coordinates of k are in the reciprocal axes of the conventional cell.", "The remaining notes are on the crystal's structure and ground state.", "The gap of an oxide of Zn, Cd, In or tetravalent Sn in r²SCAN is often half the real one."], "caution": "Some of these results are doubtful; see the notes after them.", "values": {"electron_mass_mₑ": 0.84, "electron_masses_by_direction_mₑ": {"in the ab plane": 0.6, "along c": 4.3}, "electron_density_of_states_mass_mₑ": 2.7, "effective_density_of_conduction_states_at_300_K_per_cm3": 1.1e+20, "conduction_bottom_at": "near k = (0.4, 0.4, 0)", "distance_to_the_next_conduction_band_eV": 0.16, "hole_mass_mₑ": 2.0, "hole_masses_by_direction_mₑ": {"in the ab plane": 1.9, "along c": 2.2}, "hole_density_of_states_mass_mₑ": 1.9, "effective_density_of_valence_states_at_300_K_per_cm3": 6.4e+19, "valence_top_at": "Γ", "distance_to_the_next_valence_band_eV": 0.1}, "structure": {"origin_choice": 2, "cell": {"a": 5.85, "c": 11.588}, "sites": [["Zn", "4a", 0, 0.75, 0.125], ["Au", "8d", 0, 0, 0.5], ["O", "16h", 0, 0.0238, 0.221]], "relaxed_in": "r²SCAN", "starting_structure": "a guess, made by putting other elements into another crystal's structure, and relaxing or resizing it with learned potentials"}, "ground_state": {"method": "r²SCAN", "program": "dft", "energy_above_hull_meV_per_atom": 91, "magnetic_order": "none"}, "notes_on_the_results": {"notes": ["The gap of these bands, 1.14 eV, is well under HSE06's with spin–orbit coupling, 2.53, so their edges may be other states than the real ones, or have other shapes.", "The remaining notes are on the crystal's structure and ground state.", "The crystal lies 91 meV per atom above another structure of this formula, one from our own calculations in space group C2/m."]}, "run_times": {"this_property": ["r²SCAN single point with band energies (14 atoms, 75 k-points, bands at 30 k-points): 12 s on 4 vCPUs (AMD EPYC).", "r²SCAN single point with band energies, 5 runs (14 atoms, 75 k-points): from 9 s (bands at 243 k-points) to 19 s (bands at 320 k-points) on 16 vCPUs (AMD EPYC), summing to 71 s.", "BoltzTraP2, band interpolation and Boltzmann transport (14 atoms, 6 bands, 568 irreducible k-points): 17 s on 4 vCPUs (AMD EPYC).", "Together these used 21 vCPU-minutes."]}}